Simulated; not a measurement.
{"material": "F-43m BeTe(110) on Pnma PrScO₃(100)", "family": "junctions of semiconductors and insulators", "design": {"substrate": "PrScO3", "film": "BeTe", "fit": 1}, "method": "One abrupt interface between two stoichiometric slabs in vacuum, at 0 K, with the film strained to the substrate. Indices are on the axes of each space group's standard setting. Each crystal was relaxed beforehand in r²SCAN+rVV10 in VASP. The learned potential PET-MAD ranked its faces and endings, and with D3 chose the arrangement, and but for magnetic metals and some other magnets set the film's thinning and inner displacements and each slab's far face, which DFT holds as they are. r²SCAN+rVV10 in our DFT code (PAW, 480 eV, dipole correction) relaxed up to 6 Å on each side of the interface, and the same atoms of each slab alone, for up to three pairs of endings. The values are those of the pair with the highest work of separation less the cost of its two cuts, which is the potential's less what the bare slabs gain in DFT. Band edges are those of the unstrained bulk crystals in HSE06, plus any spin–orbit shift from r²SCAN in VASP, lined up by the atoms' potentials in each slab's middle, and followed to the interface along any field there.", "check_against_measurements": {"summary": "The valence offsets were compared with published measurements on 103 pairs, whatever face was measured, and the conduction offsets on 40, many of them derived from measured gaps. They were 0.91 and 0.93 eV off (root mean square). Half of the valence offsets were within 0.38 eV, but 19 missed by over 1 eV, and the worst by 3.9 eV. Sorted afterwards, those with a face that is said to be made neutral by a partly filled plane, or with a warning of a field, did no better than predicting no change, and those with a gap of over 6 eV were about 1.2 eV off. The work and the dipole are unchecked. About a fifth of the library was added after this comparison: most of its magnets, ordered alloys and semimetals, every crystal of over 24 atoms, and those with Pr, Nd or a noble gas.", "properties": {"valence offset": {"bar": "missed, with a mean error in a change of 0.92 eV, against a bar of 0.35 and 1.76 for predicting no change", "least_change_taken_as_resolved": "0.95 eV"}, "conduction offset": {"bar": "missed, with a mean error in a change of 0.70 eV, against a bar of 0.35 and 1.42 for predicting no change", "least_change_taken_as_resolved": "0.95 eV"}}}, "known_limit": "Our DFT code often warns that a k-mesh, which is shifted off Γ, lacks the crystal's symmetry. For 107 bulk crystals with that warning, the HSE06 gaps were within 0.1 eV of VASP's. Its effect on the slabs is untested.", "warnings": ["The 4f electrons of Pr are held in the core, as for a trivalent atom, by pslibrary's PAW files with an added f projector that was set by agreement with VASP.", "In real PrScO₃, 4f levels can lie inside this gap, which may then be narrower by over 1 eV, with a higher valence edge, and neither code has them.", "Nothing tests how far the two crystals would react in time, or whether this interface could be grown. Other faces, endings or oxygen contents can give very different values."], "substrate": {"formula": "PrScO3", "space_group": "Pnma", "lattice_lengths_A": [5.805, 8.038, 5.608], "face": "(100)", "cells_in_the_ending": 1, "outer_planes_before_relaxing": "O₂, PrO at 0.9 Å, Sc₂O at 1.2 Å, Pr at 1.5 Å", "on_the_relaxed_bare_face": "each element's outermost atom lies at a depth of 0.0 Å for O, 0.7 Å for Pr and 0.9 Å for Sc", "hse06_gap_eV": 6.07, "r2scan_rvv10_gap_without_spin_orbit_coupling_eV": 4.87, "spin_orbit_coupling_included": true, "bare_ionisation_energy_eV": 7.08, "bare_electron_affinity_eV": 1.01}, "film": {"formula": "BeTe", "space_group": "F-43m", "lattice_lengths_A": [5.645, 5.645, 5.645], "face": "(110)", "cells_in_the_ending": 1, "outer_planes_before_relaxing": "BeTe, BeTe at 2.0 Å", "on_the_relaxed_bare_face": "each element's outermost atom lies at a depth of 0.0 Å for Te and 0.6 Å for Be", "note": "The lattice lengths are the unstrained crystal's, and the bare levels the strained film's.", "hse06_gap_eV": 2.38, "r2scan_rvv10_gap_without_spin_orbit_coupling_eV": 2.3, "spin_orbit_coupling_included": true, "bare_ionisation_energy_eV": 5.41, "bare_electron_affinity_eV": 3.03}, "fit": "2 cells of BeTe(110) on 1 of PrScO₃(100), with [001] along [001], in 45.1 Å² and 110 atoms; the film is strained by +0.7% and −0.6% in the plane and +0.3% along its normal", "values": {"valence_offset_eV": 3.05, "conduction_offset_eV": -0.63, "work_of_separation_J_per_m2": 1.74, "shortest_distance_across_A": 1.54, "interface_dipole_eV": 1.39, "alignment": "straddling (type I), with the lower conduction edge in BeTe and the higher valence edge in BeTe"}, "standard_errors": {}, "definitions": {"valence_offset_eV": "The film's valence edge less the substrate's.", "conduction_offset_eV": "The film's conduction edge less the substrate's.", "work_of_separation_J_per_m2": "The energy to part the interface into two relaxed slabs, with the film still strained.", "shortest_distance_across_A": "The shortest distance between an atom of the substrate and one of the film.", "interface_dipole_eV": "How far joining raises the film's levels against the substrate's, from where a common vacuum level puts them."}, "search": ["the learned potential PET-MAD, with D3's dispersion, relaxed 32 placings, and has a work of separation of 1.84 J/m² for this one", "PrScO₃ ends, before relaxing and in one cell of its face, in O₂, PrO at 0.9 Å, Sc₂O at 1.2 Å, Pr at 1.5 Å", "BeTe ends, before relaxing and in one cell of its face, in BeTe, BeTe at 2.0 Å", "the potential has no spin, and was given La in place of Pr"], "other_endings": [], "bonding": "shortest distance across 1.54 Å (Be–O, the film's atom first); contacts within 1.17 times their covalent radii and 0.7 Å of both atoms' shortest: Be–O 4.4 per nm² at 1.54 Å, Te–Pr 4.4 per nm² at 3.29–3.52 Å, Te–Sc 8.9 per nm² at 3.43–3.44 Å", "structure": {"cell_A": [[5.608, 0.0, 0.0], [0.0, 8.038, 0.0], [0.0, 0.0, 53.76]], "symbols": "O O Pr O Sc Sc O Pr O O O O Pr O Sc Sc O Pr O O O O Pr O Sc Sc O Pr O O O O Pr O Sc Sc O Pr O O O O Pr O Sc Sc O Pr O O O O Pr O Sc Sc O Pr O O O O Pr O Sc Sc O Pr O O Be Te Be Te Be Te Be Te Be Te Be Te Be Te Be Te Be Te Be Te Be Te Be Te Be Te Be Te Be Te Be Te Be Te Be Te Be Te Be Te", "substrate_atoms": 70, "positions_from_the_learned_potential_A": [[3.66, 3.91, 7.39], [3.66, 0.11, 7.39], [2.9, 6.03, 8.08], [0.49, 2.01, 8.0], [5.44, 0.1, 8.33], [5.44, 3.92, 8.33], [5.23, 6.03, 8.38], [2.77, 2.01, 8.44], [1.62, 4.41, 9.45], [1.62, 7.64, 9.45], [4.5, 3.62, 10.06], [4.5, 0.39, 10.06], [0.1, 6.03, 10.86], [2.24, 2.01, 10.95], [2.77, 0.02, 11.16], [2.77, 4.01, 11.16], [3.34, 6.03, 11.3], [5.54, 2.01, 11.5], [1.12, 4.46, 12.36], [1.12, 7.6, 12.36], [3.93, 3.58, 12.93], [3.93, 0.44, 12.93], [2.73, 6.03, 13.78], [0.58, 2.01, 13.88], [0.0, 0.0, 14.09], [0.0, 4.02, 14.09], [5.02, 6.03, 14.3], [2.88, 2.01, 14.4], [1.68, 4.46, 15.26], [1.68, 7.6, 15.26], [4.49, 3.58, 15.83], [4.49, 0.44, 15.83], [0.08, 6.03, 16.68], [2.22, 2.01, 16.78], [2.8, 0.0, 16.99], [2.8, 4.02, 16.99], [3.39, 6.03, 17.21], [5.53, 2.01, 17.31], [1.12, 4.46, 18.16], [1.12, 7.6, 18.16], [3.93, 3.58, 18.73], [3.93, 0.44, 18.73], [2.73, 6.03, 19.58], [0.58, 2.01, 19.68], [0.0, 0.0, 19.9], [0.0, 4.02, 19.9], [5.02, 6.03, 20.11], [2.88, 2.01, 20.21], [1.68, 4.46, 21.06], [1.68, 7.6, 21.06], [4.49, 3.63, 21.64], [4.49, 0.38, 21.64], [0.03, 6.02, 22.57], [2.32, 2.01, 22.59], [2.8, 8.02, 22.79], [2.8, 4.03, 22.79], [3.27, 6.03, 23.05], [5.61, 2.01, 22.98], [1.07, 4.3, 23.89], [1.07, 7.75, 23.89], [3.79, 3.65, 24.68], [3.79, 0.36, 24.68], [2.8, 6.03, 25.48], [0.47, 2.01, 25.3], [5.59, 7.98, 25.56], [5.59, 4.07, 25.57], [5.15, 6.03, 25.23], [2.66, 2.01, 25.98], [1.7, 4.21, 26.79], [1.7, 7.84, 26.79], [3.29, 2.01, 45.74], [2.18, 0.0, 46.37], [0.9, 0.0, 44.29], [5.1, 2.01, 44.21], [3.68, 2.01, 42.21], [2.29, 0.0, 42.24], [0.89, 8.04, 40.24], [5.1, 2.01, 40.24], [3.7, 2.01, 38.24], [2.3, 0.0, 38.24], [0.89, 8.04, 36.24], [5.1, 2.01, 36.24], [3.7, 2.01, 34.24], [2.3, 0.0, 34.24], [0.89, 0.01, 32.24], [5.1, 2.01, 32.25], [3.72, 2.01, 30.25], [2.31, 0.0, 30.25], [1.04, 7.87, 28.16], [5.12, 2.01, 28.26], [3.29, 6.03, 45.74], [2.18, 4.02, 46.37], [0.9, 4.02, 44.29], [5.1, 6.03, 44.21], [3.68, 6.03, 42.21], [2.29, 4.02, 42.24], [0.89, 4.02, 40.24], [5.1, 6.03, 40.24], [3.7, 6.03, 38.24], [2.3, 4.02, 38.24], [0.89, 4.02, 36.24], [5.1, 6.03, 36.24], [3.7, 6.03, 34.24], [2.3, 4.02, 34.24], [0.89, 4.01, 32.24], [5.12, 6.03, 32.28], [3.69, 6.03, 30.34], [2.31, 4.02, 30.25], [1.04, 4.18, 28.16], [4.94, 6.03, 28.3]], "relaxed_positions_A": [[3.66, 3.91, 7.39], [3.66, 0.11, 7.39], [2.9, 6.03, 8.08], [0.49, 2.01, 8.0], [5.44, 0.1, 8.33], [5.44, 3.92, 8.33], [5.23, 6.03, 8.38], [2.77, 2.01, 8.44], [1.62, 4.41, 9.45], [1.62, 7.64, 9.45], [4.5, 3.62, 10.06], [4.5, 0.39, 10.06], [0.1, 6.03, 10.86], [2.24, 2.01, 10.95], [2.77, 0.02, 11.16], [2.77, 4.01, 11.16], [3.34, 6.03, 11.3], [5.54, 2.01, 11.5], [1.12, 4.46, 12.36], [1.12, 7.6, 12.36], [3.93, 3.58, 12.93], [3.93, 0.44, 12.93], [2.73, 6.03, 13.78], [0.58, 2.01, 13.88], [0.0, 0.0, 14.09], [0.0, 4.02, 14.09], [5.02, 6.03, 14.3], [2.88, 2.01, 14.4], [1.68, 4.46, 15.26], [1.68, 7.6, 15.26], [4.49, 3.58, 15.83], [4.49, 0.44, 15.83], [0.08, 6.03, 16.68], [2.22, 2.01, 16.78], [2.8, 0.0, 16.99], [2.8, 4.02, 16.99], [3.39, 6.03, 17.21], [5.53, 2.01, 17.31], [1.12, 4.46, 18.16], [1.12, 7.6, 18.16], [3.93, 3.58, 18.73], [3.93, 0.44, 18.73], [2.73, 6.03, 19.58], [0.58, 2.01, 19.68], [0.0, 0.0, 19.9], [0.0, 4.02, 19.9], [5.02, 6.03, 20.11], [2.88, 2.01, 20.21], [1.68, 4.46, 21.06], [1.68, 7.6, 21.06], [4.49, 3.61, 21.63], [4.49, 0.41, 21.63], [0.05, 6.03, 22.55], [2.3, 2.01, 22.56], [2.81, 8.03, 22.79], [2.81, 4.02, 22.79], [3.28, 6.03, 23.02], [5.62, 2.01, 22.99], [1.08, 4.3, 23.86], [1.08, 7.75, 23.86], [3.8, 3.63, 24.65], [3.8, 0.39, 24.65], [2.81, 6.03, 25.44], [0.47, 2.01, 25.28], [5.61, 7.98, 25.54], [5.61, 4.08, 25.54], [5.16, 6.03, 25.18], [2.67, 2.01, 25.98], [1.71, 4.23, 26.76], [1.71, 7.83, 26.76], [3.25, 2.01, 45.75], [2.15, -0.0, 46.38], [0.87, 0.0, 44.3], [5.07, 2.01, 44.22], [3.65, 2.01, 42.22], [2.25, 0.0, 42.25], [0.86, 8.04, 40.25], [5.07, 2.01, 40.25], [3.66, 2.01, 38.25], [2.27, 0.0, 38.25], [0.86, 8.04, 36.25], [5.07, 2.01, 36.25], [3.66, 2.01, 34.25], [2.27, 0.0, 34.25], [0.86, 0.01, 32.25], [5.07, 2.01, 32.26], [3.69, 2.01, 30.25], [2.27, -0.01, 30.25], [1.03, 7.85, 28.14], [5.07, 2.01, 28.24], [3.25, 6.03, 45.75], [2.15, 4.02, 46.38], [0.87, 4.02, 44.3], [5.07, 6.03, 44.22], [3.65, 6.03, 42.22], [2.25, 4.02, 42.25], [0.86, 4.02, 40.25], [5.07, 6.03, 40.25], [3.66, 6.03, 38.25], [2.27, 4.02, 38.25], [0.86, 4.02, 36.25], [5.07, 6.03, 36.25], [3.66, 6.03, 34.25], [2.27, 4.02, 34.25], [0.86, 4.01, 32.25], [5.08, 6.03, 32.28], [3.66, 6.03, 30.33], [2.27, 4.02, 30.25], [1.03, 4.21, 28.14], [4.9, 6.03, 28.27]], "largest_force_eV_per_A": 0.059}, "run_times": ["structure search with the learned potential PET-MAD and D3 (110 atoms): 291 s on 16 vCPUs (AMD EPYC).", "r²SCAN+rVV10 potentials and edges of a bulk crystal in our DFT code, 2 runs (2 to 20 atoms): 4 to 6 s each on 16 vCPUs (AMD EPYC).", "HSE06 band edges of a bulk crystal in our DFT code (20 atoms): 122 s on 60 vCPUs (AMD EPYC).", "HSE06 band edges of a bulk crystal in our DFT code (2 atoms): 6 s on 16 vCPUs (Intel Xeon).", "r²SCAN+rVV10 relaxation of a slab in our DFT code, 3 runs (40 to 110 atoms): 31 to 1,070 s each on 16 vCPUs (Intel Xeon).", "r²SCAN+rVV10 single point of a slab in our DFT code, 3 runs (40 to 110 atoms): 25 to 220 s each on 16 vCPUs (Intel Xeon)."]}